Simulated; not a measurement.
{"formula": "LaMg2Ni3", "space_group": "P6/mmm", "property": "plasma frequency and Fermi velocity", "method": {"name": "r²SCAN", "program": "The DFT code and BoltzTraP2 26.3.1", "known_error": "In our tests on 28 metals, its plasma frequencies missed the measured ones by 13% in the median and were mostly too high, most of all in the magnets Fe and FeSn, at 1.7 and 2.6 times the measured."}, "notes": ["BoltzTraP2 interpolated the bands from 160 irreducible k-points. The sums over the Fermi surface are at 300 K, without spin–orbit coupling. The plasma frequency is Drude's, unscreened. All electrons are taken to have one mean free path λ, which isn't calculated. Correlations that make electrons heavier are left out."], "structure": {"cell": {"a": 5.303, "c": 4.408}, "sites": [["La", "1a", 0, 0, 0], ["Mg", "2d", "1/3", "2/3", 0.5], ["Ni", "3f", 0.5, 0, 0]], "relaxed_in": "r²SCAN", "starting_structure": "a guess, made by putting other elements into another crystal's structure, and relaxing or resizing it with learned potentials"}, "values": {"plasma_frequency_eV": 4.18, "rms_fermi_velocity_1e5_m_per_s": 5.51, "resistivity_times_mean_free_path_1e-16_ohm_m2": 15.9, "lowest_plasma_frequency_eV": 3.49, "highest_plasma_frequency_eV": 5.29, "resistivity_times_mean_free_path_along_best_axis_1e-16_ohm_m2": 10.7, "resistivity_times_mean_free_path_along_worst_axis_1e-16_ohm_m2": 21.0}, "ground_state": {"method": "r²SCAN", "program": "dft", "energy_above_hull_meV_per_atom": 0, "magnetic_order": "none"}, "notes_on_the_results": {"notes": ["The plasma frequency is 3.49 eV in the ab plane and 5.29 along c, with a root mean square of 4.18. On their own k-mesh, these sums have 0.39 states per eV and atom at the Fermi level.", "The resistivity times λ is 21.0 × 10⁻¹⁶ Ω m² in the ab plane and 10.7 along c, with a harmonic mean of 15.9."]}, "run_times": {"this_property": ["r²SCAN single point with band energies, 3 runs (6 atoms, 576 k-points): from 13 s (bands at 72 k-points) to 19 s (bands at 320 k-points) on 4 vCPUs (AMD EPYC), summing to 46 s.", "BoltzTraP2, band interpolation and Boltzmann transport, 2 runs (6 atoms, 5 bands): 4 s (72 irreducible k-points) and 5 s (160 irreducible k-points) on 4 vCPUs (AMD EPYC).", "Together these used 3.7 vCPU-minutes."]}}